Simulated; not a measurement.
{"formula": "Na3CmI6", "space_group": "C2", "property": "magnetic ground state among collinear orders", "method": {"name": "r²SCAN+rVV10", "program": "dft", "known_error": "On compounds of Ce, Yb and the actinides in our tests, it told rightly whether a magnet has a net moment or is an antiferromagnet in 29 of 41, and gave moments to 30 of 43 that have no magnetic order."}, "notes": ["The moments are spins alone, and a site's is that within a sphere whose radius is about 0.4 of its atom's shortest bond.", "The values with spin–orbit coupling rest on a further run, with no atom moved and the spins started along c. All the others leave it out.", "Nearly all the compounds of Cm from which the hull is built are copies of like elements' compounds, so a missing competing phase is likelier than usual.", "The gap of a halide in r²SCAN+rVV10 is typically 25 to 35% too narrow, by our tests.", "With spin–orbit coupling a gap in r²SCAN+rVV10 is usually too narrow, so it needn't be nearer the real one than the gap without."], "caution": "Some of these results are doubtful; see the notes after them.", "values": {"magnetic_order": "ferromagnetic", "kind_of_order_is_decided_in_this_method": false, "net_moment_μB_per_formula_unit": 7.0, "magnetisation_T": 0.21, "site_moments_μB": {"Cm": 6.83}, "with_spin_orbit": {"sizes_of_spin_moments_μB": {"Cm": 6.67}, "net_spin_moment_μB_per_formula_unit": 6.84}, "without_it_on_the_same_k_points": {"sizes_of_spin_moments_μB": {"Cm": 6.83}, "net_spin_moment_μB_per_formula_unit": 7.0}, "list_of_orders": [{"order": "spins opposed in all of the Cm–Cm pairs at 7.72 Å and all at 7.77 Å", "energy_meV_per_magnetic_atom": -0.1}, {"order": "spins opposed in none of the Cm–Cm pairs at 7.72 Å and half at 7.77 Å", "energy_meV_per_magnetic_atom": -0.1}, {"order": "spins opposed in all of the Cm–Cm pairs at 7.72 Å and half at 7.77 Å", "energy_meV_per_magnetic_atom": 0.0}, {"order": "spins opposed in all of the Cm–Cm pairs at 7.72 Å and none at 7.77 Å", "energy_meV_per_magnetic_atom": 0.0}, {"order": "parallel spins", "energy_meV_per_magnetic_atom": 0}]}, "structure": {"cell": {"a": 7.785, "b": 13.439, "c": 7.72, "beta": 109.96}, "sites": [["Na", "2a", 0, 0, 0], ["Na", "2a", 0, 0.3351, 0], ["Na", "2b", 0, 0.8367, 0.5], ["Cm", "2a", 0, 0.6669, 0], ["I", "4c", 0.2456, 0.8289, 0.2492], ["I", "4c", 0.2417, 0.6678, 0.7549], ["I", "4c", 0.2461, 0.5056, 0.2483]], "relaxed_in": "r²SCAN+rVV10", "starting_structure": "a guess, made by putting other elements into another crystal's structure, with its cell estimated from like compounds, by learned potentials and a fit to DFT's volumes"}, "ground_state": {"method": "r²SCAN+rVV10", "program": "dft", "energy_above_hull_meV_per_atom": 11}, "notes_on_the_results": {"notes": ["By their coarse meshes of k-points, the list's energies can be several meV off.", "The magnetic order is undecided, since the lowest states are too close to rank with confidence. One of them has opposed spins and no net moment, and the values are for another. The spins lie 7.7 Å or more apart and hardly couple, so they would be paramagnetic at all but the lowest temperatures.", "No state is clearly lower than this one, of those found from six collinear starts. The list's distances and energies, per Cm, are from rougher runs with fewer k-points, on the structure relaxed from parallel spins. With the full k-points, and relaxed only where that promised a gain, the best other state lies 0.1 meV per Cm lower. That is so slight that parallel spins are shown by convention. The gap depends on the order: in r²SCAN+rVV10 and on the same k-points, another state, with opposed spins and no net moment, has a gap that is 0.10 eV wider. The list leaves out further states, from 0.0 up."]}}